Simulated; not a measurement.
{"material": "I222 Ag₂BaSnSe₄(010) on F-43m GaAs(111)B", "family": "junctions of semiconductors and insulators", "design": {"substrate": "GaAs", "film": "Ag2BaSnSe4", "fit": 1}, "method": "One abrupt interface between two stoichiometric slabs in vacuum, at 0 K, with the film strained to the substrate. Indices are on the axes of each space group's standard setting. Each crystal was relaxed beforehand in r²SCAN+rVV10 in VASP. The learned potential PET-MAD ranked its faces and endings, and with D3 chose the arrangement, and but for magnetic metals and some other magnets set the film's thinning and inner displacements and each slab's far face, which DFT holds as they are. r²SCAN+rVV10 in our DFT code (PAW, 480 eV, dipole correction) relaxed up to 6 Å on each side of the interface, and the same atoms of each slab alone, for up to three pairs of endings. The values are those of the pair with the highest work of separation less the cost of its two cuts, which is the potential's less what the bare slabs gain in DFT. Band edges are those of the unstrained bulk crystals in HSE06, plus any spin–orbit shift from r²SCAN in VASP, lined up by the atoms' potentials in each slab's middle, and followed to the interface along any field there.", "check_against_measurements": {"summary": "The valence offsets were compared with published measurements on 103 pairs, whatever face was measured, and the conduction offsets on 40, many of them derived from measured gaps. They were 0.91 and 0.93 eV off (root mean square). Half of the valence offsets were within 0.38 eV, but 19 missed by over 1 eV, and the worst by 3.9 eV. Sorted afterwards, those with a face that is said to be made neutral by a partly filled plane, or with a warning of a field, did no better than predicting no change, and those with a gap of over 6 eV were about 1.2 eV off. The work and the dipole are unchecked. About a fifth of the library was added after this comparison: most of its magnets, ordered alloys and semimetals, every crystal of over 24 atoms, and those with Pr, Nd or a noble gas.", "properties": {"valence offset": {"bar": "missed, with a mean error in a change of 0.92 eV, against a bar of 0.35 and 1.76 for predicting no change", "least_change_taken_as_resolved": "0.95 eV"}, "conduction offset": {"bar": "missed, with a mean error in a change of 0.70 eV, against a bar of 0.35 and 1.42 for predicting no change", "least_change_taken_as_resolved": "0.95 eV"}}}, "known_limit": "Our DFT code often warns that a k-mesh, which is shifted off Γ, lacks the crystal's symmetry. For 107 bulk crystals with that warning, the HSE06 gaps were within 0.1 eV of VASP's. Its effect on the slabs is untested.", "warnings": ["Nothing tests how far the two crystals would react in time, or whether this interface could be grown. Other faces, endings or oxygen contents can give very different values."], "caution": "Some of these results are doubtful; see the notes after them.", "substrate": {"formula": "GaAs", "space_group": "F-43m", "lattice_lengths_A": [5.65, 5.65, 5.65], "face": "(111)B", "cells_in_the_ending": 4, "outer_planes_before_relaxing": "As₃, Ga₄ at 0.8 Å", "on_the_relaxed_bare_face": "each element's outermost atom lies at a depth of 0.0 Å for As and 1.1 Å for Ga", "hse06_gap_eV": 1.31, "r2scan_rvv10_gap_without_spin_orbit_coupling_eV": 1.02, "spin_orbit_coupling_included": true, "bare_ionisation_energy_eV": 5.85, "bare_electron_affinity_eV": 4.55}, "film": {"formula": "Ag2BaSnSe4", "space_group": "I222", "lattice_lengths_A": [7.139, 7.479, 8.349], "face": "(010)", "cells_in_the_ending": 1, "outer_planes_before_relaxing": "Se₂, Ag₂BaSn at 1.5 Å, Se₂ at 3.0 Å", "on_the_relaxed_bare_face": "each element's outermost atom lies at a depth of 0.0 Å for Se, 1.4 Å for Sn, 1.6 Å for Ag and 1.8 Å for Ba", "note": "The lattice lengths are the unstrained crystal's, and the bare levels the strained film's.", "hse06_gap_eV": 0.87, "r2scan_rvv10_gap_without_spin_orbit_coupling_eV": 0.39, "spin_orbit_coupling_included": true, "bare_ionisation_energy_eV": 5.12, "bare_electron_affinity_eV": 4.25}, "fit": "2 cells of Ag₂BaSnSe₄(010) on 8 of GaAs(111)B, with [001] along [10-1], in 110.6 Å² and 208 atoms; the film is strained by −3.1% and −4.3% in the plane and +4.7% along its normal", "values": {"valence_offset_eV": 0.84, "conduction_offset_eV": 0.41, "work_of_separation_J_per_m2": 1.06, "shortest_distance_across_A": 2.37, "interface_dipole_eV": 0.11, "alignment": "staggered (type II), with the lower conduction edge in GaAs and the higher valence edge in Ag₂BaSnSe₄"}, "standard_errors": {"valence_offset_eV": 0.2, "conduction_offset_eV": 0.2, "interface_dipole_eV": 0.2}, "definitions": {"valence_offset_eV": "The film's valence edge less the substrate's.", "conduction_offset_eV": "The film's conduction edge less the substrate's.", "work_of_separation_J_per_m2": "The energy to part the interface into two relaxed slabs, with the film still strained.", "shortest_distance_across_A": "The shortest distance between an atom of the substrate and one of the film.", "interface_dipole_eV": "How far joining raises the film's levels against the substrate's, from where a common vacuum level puts them.", "standard_errors": "Rough allowances for tied endings, a field in a slab, charge in r²SCAN's bands or a semimetal's gap on the k-mesh. They aren't statistical, and leave out the method's own error."}, "search": ["the learned potential PET-MAD, with D3's dispersion, relaxed 32 placings of 2 pairs of endings, and has a work of separation of 0.94 J/m² for this one", "GaAs(111)B is made neutral by a partly filled outer plane, and ends, before relaxing and in 4 cells of its face, in As₃, Ga₄ at 0.8 Å", "Ag₂BaSnSe₄ ends, before relaxing and in one cell of its face, in Se₂, Ag₂BaSn at 1.5 Å, Se₂ at 3.0 Å", "Ag₂BaSnSe₄ is chiral, and the search may have laid it in either hand"], "other_endings": ["in the same DFT with GaAs ending in Ga, As₄ at 2.4 Å, which ranks 0.53 J/m² behind: valence offset −0.10 eV, conduction offset −0.54 eV, dipole +0.16 eV and work of separation 0.39 J/m², with a bare ionisation energy of 4.86 eV for GaAs and Se–Ga nearest across (its joined cell's furthest atom, of Ga, moved 2.48 Å; less sure, for next to no gap in the joined cell, a rearranged joined cell and a rearranged bare slab)"], "bonding": "shortest distance across 2.37 Å (Se–As, the film's atom first); contacts within 1.17 times their covalent radii and 0.7 Å of both atoms' shortest: Se–As 1.8 per nm² at 2.37 Å, Se–Ga 5.4 per nm² at 2.50–2.59 Å, Ag–As 1.8 per nm² at 2.57–2.58 Å, Ba–As 1.8 per nm² at 3.43–3.45 Å", "structure": {"cell_A": [[7.99, 0.0, 0.0], [0.0, 13.839, 0.0], [0.0, 0.0, 60.48]], "symbols": "As Ga Ga Ga Ga As As As As Ga Ga Ga Ga As As As As Ga Ga Ga Ga As As As As Ga Ga Ga Ga As As As As Ga Ga Ga Ga As As As As Ga Ga Ga Ga As As As As Ga Ga Ga Ga As As As As Ga Ga Ga Ga As As As As Ga Ga Ga Ga As As As As Ga Ga Ga Ga As As As As Ga Ga Ga Ga As As As As Ga Ga Ga Ga As As As As Ga Ga Ga Ga As As As As Ga Ga Ga Ga As As As Se Se Ag Ag Ba Sn Se Se Se Se Ag Ag Ba Sn Se Se Se Se Ag Ag Ba Sn Se Se Se Se Ag Ag Ba Sn Se Se Se Se Ag Ag Ba Sn Se Se Se Se Ag Ag Ba Sn Se Se Se Se Ag Ag Ba Sn Se Se Se Se Ag Ag Ba Sn Se Se Se Se Ag Ag Ba Sn Se Se Se Se Ag Ag Ba Sn Se Se Se Se Ag Ag Ba Sn Se Se Se Se Ag Ag Ba Sn Se Se", "substrate_atoms": 112, "positions_from_the_learned_potential_A": [[5.99, 5.76, 7.05], [0.21, 13.71, 8.61], [5.99, 3.7, 8.61], [3.77, 13.71, 8.62], [1.99, 3.46, 9.49], [7.96, 4.62, 9.75], [1.99, 1.13, 9.75], [4.02, 4.62, 9.76], [5.98, 1.15, 9.14], [2.0, 1.17, 12.18], [0.01, 4.61, 12.18], [5.99, 1.16, 11.85], [3.98, 4.61, 12.18], [2.0, 5.77, 12.91], [3.99, 2.31, 12.91], [5.99, 5.77, 12.91], [0.0, 2.31, 12.91], [3.99, 2.31, 15.36], [2.0, 5.77, 15.36], [0.0, 2.31, 15.36], [5.99, 5.77, 15.36], [0.0, 0.0, 16.17], [5.99, 3.46, 16.17], [3.99, 0.0, 16.17], [2.0, 3.46, 16.17], [5.99, 3.46, 18.62], [0.0, 0.0, 18.62], [2.0, 3.46, 18.62], [3.99, 0.0, 18.62], [2.0, 1.15, 19.43], [0.0, 4.61, 19.43], [5.99, 1.15, 19.43], [3.99, 4.61, 19.43], [0.0, 4.61, 21.88], [2.0, 1.15, 21.88], [3.99, 4.61, 21.88], [5.99, 1.15, 21.88], [3.99, 2.31, 22.7], [2.0, 5.77, 22.7], [0.0, 2.31, 22.7], [5.99, 5.77, 22.7], [2.0, 5.75, 25.12], [3.99, 2.31, 25.15], [5.99, 5.77, 25.13], [0.02, 2.31, 25.14], [6.01, 3.46, 25.96], [0.01, 0.0, 25.93], [2.0, 3.47, 26.0], [3.97, 13.82, 25.91], [0.12, 13.81, 28.35], [5.89, 3.57, 28.4], [3.83, 0.06, 28.33], [2.09, 3.36, 28.46], [1.96, 1.13, 29.46], [3.97, 4.67, 29.42], [5.98, 1.13, 28.92], [1.99, 12.68, 7.05], [4.21, 6.79, 8.61], [1.99, 10.62, 8.61], [7.77, 6.79, 8.62], [5.99, 10.38, 9.49], [3.96, 11.54, 9.75], [5.99, 8.05, 9.75], [0.02, 11.54, 9.76], [1.99, 8.07, 9.14], [5.99, 8.09, 12.18], [4.01, 11.53, 12.18], [2.0, 8.07, 11.85], [7.98, 11.53, 12.18], [5.99, 12.69, 12.91], [0.0, 9.23, 12.91], [2.0, 12.69, 12.91], [3.99, 9.23, 12.91], [0.0, 9.23, 15.36], [5.99, 12.69, 15.36], [3.99, 9.23, 15.36], [2.0, 12.69, 15.36], [3.99, 6.92, 16.17], [2.0, 10.38, 16.17], [0.0, 6.92, 16.17], [5.99, 10.38, 16.17], [2.0, 10.38, 18.62], [3.99, 6.92, 18.62], [5.99, 10.38, 18.62], [7.99, 6.92, 18.62], [5.99, 8.07, 19.43], [3.99, 11.53, 19.43], [2.0, 8.07, 19.43], [7.99, 11.53, 19.43], [3.99, 11.53, 21.88], [5.99, 8.07, 21.88], [7.99, 11.53, 21.88], [2.0, 8.07, 21.88], [0.0, 9.23, 22.7], [5.99, 12.69, 22.7], [3.99, 9.23, 22.7], [2.0, 12.69, 22.7], [6.0, 12.68, 25.14], [0.02, 9.24, 25.14], [1.98, 12.67, 25.11], [3.99, 9.23, 25.15], [2.01, 10.39, 26.0], [3.97, 6.91, 25.92], [6.0, 10.38, 26.0], [0.01, 6.92, 25.91], [3.83, 6.88, 28.34], [1.91, 10.29, 28.46], [0.11, 6.99, 28.33], [6.07, 10.48, 28.46], [5.94, 8.03, 28.96], [0.05, 11.61, 29.41], [2.0, 8.06, 29.44], [1.5, 13.7, 53.43], [4.63, 4.03, 53.43], [4.52, 2.1, 51.82], [1.62, 1.79, 51.82], [7.06, 12.31, 51.69], [3.07, 12.33, 52.01], [1.7, 3.9, 50.43], [4.44, 13.82, 50.43], [5.63, 3.39, 49.42], [0.51, 0.49, 49.42], [0.55, 12.31, 47.91], [5.6, 12.33, 47.91], [3.07, 1.94, 47.92], [7.07, 1.94, 47.93], [5.65, 0.52, 46.39], [0.5, 3.37, 46.38], [1.65, 13.77, 45.53], [4.5, 3.95, 45.53], [4.54, 1.93, 43.99], [1.61, 1.95, 44.0], [7.07, 12.32, 44.01], [3.08, 12.32, 44.01], [1.65, 3.98, 42.47], [4.49, 13.74, 42.47], [5.65, 3.39, 41.62], [0.5, 0.49, 41.62], [0.55, 12.31, 40.08], [5.6, 12.33, 40.08], [3.07, 1.94, 40.09], [7.07, 1.94, 40.1], [5.65, 0.52, 38.56], [0.5, 3.37, 38.56], [1.65, 13.77, 37.7], [4.5, 3.95, 37.7], [4.56, 1.96, 36.14], [1.56, 1.89, 36.11], [7.07, 12.33, 36.16], [3.07, 12.32, 36.18], [1.62, 3.96, 34.67], [4.53, 13.75, 34.67], [5.65, 3.5, 33.83], [0.45, 0.35, 33.74], [7.92, 5.45, 31.86], [4.98, 4.9, 31.78], [3.05, 1.92, 32.59], [7.53, 2.44, 32.38], [5.74, 0.73, 31.24], [0.02, 4.67, 29.27], [1.5, 6.78, 53.43], [4.63, 10.95, 53.43], [4.52, 9.02, 51.82], [1.62, 8.71, 51.82], [7.06, 5.39, 51.69], [3.07, 5.41, 52.01], [1.7, 10.82, 50.43], [4.44, 6.9, 50.43], [5.63, 10.31, 49.42], [0.51, 7.41, 49.42], [0.55, 5.39, 47.91], [5.6, 5.41, 47.91], [3.07, 8.86, 47.92], [7.07, 8.86, 47.93], [5.65, 7.44, 46.39], [0.5, 10.28, 46.38], [1.65, 6.85, 45.53], [4.5, 10.87, 45.53], [4.54, 8.85, 43.99], [1.61, 8.87, 44.0], [7.07, 5.4, 44.01], [3.08, 5.4, 44.01], [1.65, 10.9, 42.47], [4.49, 6.83, 42.47], [5.65, 10.31, 41.62], [0.5, 7.41, 41.62], [0.55, 5.39, 40.08], [5.6, 5.41, 40.08], [3.07, 8.86, 40.09], [7.07, 8.86, 40.1], [5.65, 7.44, 38.56], [0.5, 10.28, 38.56], [1.65, 6.85, 37.7], [4.5, 10.87, 37.7], [4.56, 8.9, 36.12], [1.55, 8.79, 36.07], [7.07, 5.42, 36.18], [3.08, 5.41, 36.18], [1.62, 10.88, 34.64], [4.54, 6.83, 34.67], [5.66, 10.41, 33.76], [0.49, 7.2, 33.75], [0.18, 12.43, 31.84], [5.28, 12.0, 31.78], [3.09, 8.81, 32.57], [7.58, 9.3, 32.37], [5.82, 7.52, 31.27], [4.0, 11.56, 29.36]], "relaxed_positions_A": [[5.99, 5.76, 7.05], [0.21, 13.71, 8.61], [5.99, 3.7, 8.61], [3.77, 13.71, 8.62], [1.99, 3.46, 9.49], [7.96, 4.62, 9.75], [1.99, 1.13, 9.75], [4.02, 4.62, 9.76], [5.98, 1.15, 9.14], [2.0, 1.17, 12.18], [0.01, 4.61, 12.18], [5.99, 1.16, 11.85], [3.98, 4.61, 12.18], [2.0, 5.77, 12.91], [3.99, 2.31, 12.91], [5.99, 5.77, 12.91], [0.0, 2.31, 12.91], [3.99, 2.31, 15.36], [2.0, 5.77, 15.36], [0.0, 2.31, 15.36], [5.99, 5.77, 15.36], [0.0, 0.0, 16.17], [5.99, 3.46, 16.17], [3.99, 0.0, 16.17], [2.0, 3.46, 16.17], [5.99, 3.46, 18.62], [0.0, 0.0, 18.62], [2.0, 3.46, 18.62], [3.99, 0.0, 18.62], [2.0, 1.15, 19.43], [0.0, 4.61, 19.43], [5.99, 1.15, 19.43], [3.99, 4.61, 19.43], [0.0, 4.61, 21.88], [2.0, 1.15, 21.88], [3.99, 4.61, 21.88], [5.99, 1.15, 21.88], [3.99, 2.31, 22.7], [2.0, 5.77, 22.7], [0.0, 2.31, 22.7], [5.99, 5.77, 22.7], [2.0, 5.75, 25.12], [3.98, 2.31, 25.15], [5.98, 5.77, 25.14], [0.02, 2.32, 25.15], [6.0, 3.47, 25.96], [0.01, 0.01, 25.93], [2.0, 3.47, 26.0], [3.97, 13.82, 25.91], [0.12, 13.81, 28.36], [5.88, 3.56, 28.41], [3.83, 0.06, 28.33], [2.08, 3.37, 28.47], [1.96, 1.14, 29.46], [3.96, 4.67, 29.42], [5.98, 1.13, 28.92], [1.99, 12.68, 7.05], [4.21, 6.79, 8.61], [1.99, 10.62, 8.61], [7.77, 6.79, 8.62], [5.99, 10.38, 9.49], [3.96, 11.54, 9.75], [5.99, 8.05, 9.75], [0.02, 11.54, 9.76], [1.99, 8.07, 9.14], [5.99, 8.09, 12.18], [4.01, 11.53, 12.18], [2.0, 8.07, 11.85], [7.98, 11.53, 12.18], [5.99, 12.69, 12.91], [0.0, 9.23, 12.91], [2.0, 12.69, 12.91], [3.99, 9.23, 12.91], [0.0, 9.23, 15.36], [5.99, 12.69, 15.36], [3.99, 9.23, 15.36], [2.0, 12.69, 15.36], [3.99, 6.92, 16.17], [2.0, 10.38, 16.17], [0.0, 6.92, 16.17], [5.99, 10.38, 16.17], [2.0, 10.38, 18.62], [3.99, 6.92, 18.62], [5.99, 10.38, 18.62], [7.99, 6.92, 18.62], [5.99, 8.07, 19.43], [3.99, 11.53, 19.43], [2.0, 8.07, 19.43], [7.99, 11.53, 19.43], [3.99, 11.53, 21.88], [5.99, 8.07, 21.88], [7.99, 11.53, 21.88], [2.0, 8.07, 21.88], [0.0, 9.23, 22.7], [5.99, 12.69, 22.7], [3.99, 9.23, 22.7], [2.0, 12.69, 22.7], [6.0, 12.68, 25.14], [0.01, 9.24, 25.15], [1.98, 12.67, 25.12], [3.99, 9.23, 25.16], [2.0, 10.39, 26.0], [3.97, 6.91, 25.92], [6.0, 10.38, 26.0], [0.01, 6.92, 25.92], [3.82, 6.88, 28.35], [1.9, 10.3, 28.47], [0.11, 6.99, 28.35], [6.06, 10.47, 28.47], [5.93, 8.03, 28.96], [0.04, 11.61, 29.42], [1.99, 8.06, 29.45], [1.5, 13.7, 53.44], [4.63, 4.03, 53.44], [4.53, 2.1, 51.82], [1.62, 1.79, 51.83], [7.06, 12.32, 51.7], [3.07, 12.33, 52.01], [1.71, 3.91, 50.43], [4.44, 13.83, 50.43], [5.63, 3.4, 49.43], [0.52, 0.5, 49.43], [0.55, 12.32, 47.91], [5.6, 12.34, 47.92], [3.07, 1.95, 47.93], [7.07, 1.95, 47.93], [5.65, 0.52, 46.39], [0.5, 3.37, 46.39], [1.65, 13.77, 45.54], [4.5, 3.96, 45.54], [4.55, 1.94, 44.0], [1.61, 1.96, 44.0], [7.07, 12.33, 44.01], [3.08, 12.33, 44.02], [1.65, 3.98, 42.48], [4.5, 13.75, 42.48], [5.65, 3.39, 41.62], [0.5, 0.5, 41.62], [0.55, 12.32, 40.09], [5.6, 12.34, 40.09], [3.07, 1.95, 40.1], [7.07, 1.95, 40.11], [5.65, 0.52, 38.56], [0.5, 3.37, 38.56], [1.65, 13.77, 37.71], [4.5, 3.96, 37.71], [4.56, 1.96, 36.15], [1.58, 1.9, 36.13], [7.07, 12.33, 36.2], [3.07, 12.32, 36.19], [1.62, 3.97, 34.69], [4.54, 13.74, 34.67], [5.67, 3.53, 33.83], [0.46, 0.32, 33.75], [7.94, 5.43, 31.88], [5.01, 4.92, 31.76], [3.06, 1.93, 32.63], [7.54, 2.42, 32.4], [5.74, 0.74, 31.25], [0.01, 4.66, 29.27], [1.5, 6.78, 53.44], [4.63, 10.95, 53.44], [4.53, 9.02, 51.82], [1.62, 8.71, 51.83], [7.06, 5.4, 51.7], [3.07, 5.41, 52.01], [1.71, 10.82, 50.43], [4.44, 6.91, 50.43], [5.63, 10.31, 49.43], [0.52, 7.41, 49.43], [0.55, 5.4, 47.91], [5.6, 5.42, 47.92], [3.07, 8.87, 47.93], [7.07, 8.87, 47.93], [5.65, 7.44, 46.39], [0.5, 10.29, 46.39], [1.65, 6.85, 45.54], [4.5, 10.88, 45.54], [4.55, 8.86, 44.0], [1.61, 8.88, 44.0], [7.07, 5.41, 44.01], [3.08, 5.41, 44.02], [1.65, 10.9, 42.48], [4.5, 6.83, 42.48], [5.65, 10.31, 41.62], [0.5, 7.42, 41.62], [0.55, 5.4, 40.09], [5.6, 5.42, 40.09], [3.07, 8.87, 40.1], [7.07, 8.87, 40.11], [5.65, 7.44, 38.56], [0.5, 10.29, 38.56], [1.65, 6.85, 37.71], [4.5, 10.88, 37.71], [4.55, 8.89, 36.14], [1.56, 8.8, 36.08], [7.08, 5.42, 36.22], [3.08, 5.41, 36.2], [1.62, 10.89, 34.65], [4.55, 6.83, 34.68], [5.68, 10.43, 33.76], [0.5, 7.17, 33.74], [0.19, 12.46, 31.84], [5.32, 12.02, 31.79], [3.1, 8.81, 32.61], [7.59, 9.27, 32.38], [5.82, 7.53, 31.28], [3.99, 11.56, 29.34]], "largest_force_eV_per_A": 0.027}, "notes_on_the_results": {"warnings": ["Alone, the slab of GaAs has states deep in its gap, as a face that isn't fully reconstructed does. Its bare levels, the dipole and the work may therefore be far from a real surface's, and so may the line-up where the crystals hardly bond.", "In r²SCAN's narrower gaps the two crystals' bands overlap, so charge that passes between them may make the offsets too small.", "The joined cell has rearranged, moving an atom of Se in Ag₂BaSnSe₄ by 4.0 Å, and another search could end elsewhere.", "The crystals have begun to react or mix, and the values include that. These atoms have lost at least half of their shortest bonds to their own crystal, and are bonded to the other: 2 Se of Ag₂BaSnSe₄ (from Sn to Ga)."]}, "run_times": ["structure search with the learned potential PET-MAD and D3 (208 atoms): 484 s on 16 vCPUs (AMD EPYC).", "r²SCAN+rVV10 potentials and edges of a bulk crystal in our DFT code, 2 runs (2 to 8 atoms): 8 to 9 s each on 16 vCPUs (AMD EPYC, Intel Xeon).", "HSE06 band edges of a bulk crystal in our DFT code, 2 runs (2 to 8 atoms): 11 to 16 s each on 16 vCPUs (AMD EPYC, Intel Xeon).", "r²SCAN+rVV10 relaxation of a slab in our DFT code, 5 runs (96 to 208 atoms): 126 to 1,356 s each on 16 vCPUs (AMD EPYC).", "r²SCAN+rVV10 single point of a slab in our DFT code, 2 runs (208 atoms): 280 to 374 s each on 60 vCPUs (Intel Xeon).", "r²SCAN+rVV10 single point of a slab in our DFT code, 3 runs (96 to 112 atoms): 135 to 255 s each on 16 vCPUs (AMD EPYC, Intel Xeon)."]}